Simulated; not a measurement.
{"material": "Imma Zn₂SnO₄(100) [spinel (110)] on F-43m HfPdSn(110)", "family": "junctions of semiconductors and insulators", "design": {"substrate": "HfPdSn", "film": "Zn2SnO4", "fit": 1}, "method": "One abrupt interface between two stoichiometric slabs in vacuum, at 0 K, with the film strained to the substrate. Indices are on the axes of each space group's standard setting. Each crystal was relaxed beforehand in r²SCAN+rVV10 in VASP. The learned potential PET-MAD ranked its faces and endings, and with D3 chose the arrangement, and but for magnetic metals and some other magnets set the film's thinning and inner displacements and each slab's far face, which DFT holds as they are. r²SCAN+rVV10 in our DFT code (PAW, 480 eV, dipole correction) relaxed up to 6 Å on each side of the interface, and the same atoms of each slab alone, for up to three pairs of endings. The values are those of the pair with the highest work of separation less the cost of its two cuts, which is the potential's less what the bare slabs gain in DFT. Band edges are those of the unstrained bulk crystals in HSE06, plus any spin–orbit shift from r²SCAN in VASP, lined up by the atoms' potentials in each slab's middle, and followed to the interface along any field there.", "check_against_measurements": {"summary": "The valence offsets were compared with published measurements on 103 pairs, whatever face was measured, and the conduction offsets on 40, many of them derived from measured gaps. They were 0.91 and 0.93 eV off (root mean square). Half of the valence offsets were within 0.38 eV, but 19 missed by over 1 eV, and the worst by 3.9 eV. Sorted afterwards, those with a face that is said to be made neutral by a partly filled plane, or with a warning of a field, did no better than predicting no change, and those with a gap of over 6 eV were about 1.2 eV off. The work and the dipole are unchecked. About a fifth of the library was added after this comparison: most of its magnets, ordered alloys and semimetals, every crystal of over 24 atoms, and those with Pr, Nd or a noble gas.", "properties": {"valence offset": {"bar": "missed, with a mean error in a change of 0.92 eV, against a bar of 0.35 and 1.76 for predicting no change", "least_change_taken_as_resolved": "0.95 eV"}, "conduction offset": {"bar": "missed, with a mean error in a change of 0.70 eV, against a bar of 0.35 and 1.42 for predicting no change", "least_change_taken_as_resolved": "0.95 eV"}}}, "known_limit": "Our DFT code often warns that a k-mesh, which is shifted off Γ, lacks the crystal's symmetry. For 107 bulk crystals with that warning, the HSE06 gaps were within 0.1 eV of VASP's. Its effect on the slabs is untested.", "warnings": ["Zn₂SnO₄ is a small ordered cell, which stands for a crystal whose mixed atoms are usually disordered. Its gap and band edges may differ from a random one's by a few tenths of an eV.", "Nothing tests how far the two crystals would react in time, or whether this interface could be grown. Other faces, endings or oxygen contents can give very different values."], "caution": "Some of these results are doubtful; see the notes after them.", "substrate": {"formula": "HfPdSn", "space_group": "F-43m", "lattice_lengths_A": [6.301, 6.301, 6.301], "face": "(110)", "cells_in_the_ending": 1, "outer_planes_before_relaxing": "HfPdSn, HfPdSn at 2.2 Å", "on_the_relaxed_bare_face": "each element's outermost atom lies at a depth of 0.0 Å for Sn, 0.3 Å for Pd and 0.3 Å for Hf", "hse06_gap_eV": 0.58, "r2scan_rvv10_gap_without_spin_orbit_coupling_eV": 0.48, "spin_orbit_coupling_included": true, "bare_ionisation_energy_eV": 4.67, "bare_electron_affinity_eV": 4.09}, "film": {"formula": "Zn2SnO4", "space_group": "Imma", "lattice_lengths_A": [5.984, 6.236, 8.66], "face": "(100)", "cells_in_the_ending": 1, "outer_planes_before_relaxing": "ZnSnO₂, Zn₂O₄ at 1.5 Å, Zn₂Sn₂O₄ at 3.0 Å (the cut goes through a plane of Zn₂Sn₂O₄, and leaves it partly filled, with ZnSnO₂)", "on_the_relaxed_bare_face": "each element's outermost atom lies at a depth of 0.0 Å for O, 0.6 Å for Sn and 0.8 Å for Zn", "note": "The lattice lengths are the unstrained crystal's, and the bare levels the strained film's.", "hse06_gap_eV": 2.82, "r2scan_rvv10_gap_without_spin_orbit_coupling_eV": 1.53, "spin_orbit_coupling_included": true, "bare_ionisation_energy_eV": 7.53, "bare_electron_affinity_eV": 4.71}, "fit": "1 cell of Zn₂SnO₄(100) on 2 of HfPdSn(110), with [010] along [001], in 56.1 Å² and 172 atoms; the film is strained by +2.9% and +1.0% in the plane and −1.8% along its normal", "values": {"valence_offset_eV": -2.34, "conduction_offset_eV": -0.11, "work_of_separation_J_per_m2": 2.75, "shortest_distance_across_A": 1.92, "interface_dipole_eV": 0.51, "alignment": "between types I and II, as the two conduction edges are nearly level"}, "standard_errors": {}, "definitions": {"valence_offset_eV": "The film's valence edge less the substrate's.", "conduction_offset_eV": "The film's conduction edge less the substrate's.", "work_of_separation_J_per_m2": "The energy to part the interface into two relaxed slabs, with the film still strained.", "shortest_distance_across_A": "The shortest distance between an atom of the substrate and one of the film.", "interface_dipole_eV": "How far joining raises the film's levels against the substrate's, from where a common vacuum level puts them."}, "search": ["the learned potential PET-MAD, with D3's dispersion, relaxed 30 placings of 2 pairs of endings, and has a work of separation of 2.67 J/m² for this one", "HfPdSn ends, before relaxing and in one cell of its face, in HfPdSn, HfPdSn at 2.2 Å", "Zn₂SnO₄ ends, before relaxing and in one cell of its face, in ZnSnO₂, Zn₂O₄ at 1.5 Å, Zn₂Sn₂O₄ at 3.0 Å (the cut goes through a plane of Zn₂Sn₂O₄, and leaves it partly filled, with ZnSnO₂)", "Zn₂SnO₄'s indices are on its ordered cell's axes, and its (100) is the (110) face of its parent spinel"], "other_endings": ["in the same DFT with Zn₂SnO₄ ending in ZnO₂, Zn₂Sn₂O₄ at 1.5 Å, Zn₂O₄ at 3.0 Å (the cut goes through a plane of Zn₂O₄, and leaves it partly filled, with ZnO₂), which ranks 0.66 J/m² behind: valence offset −2.50 eV, conduction offset −0.26 eV, dipole +0.24 eV and work of separation 1.95 J/m², with a bare ionisation energy of 7.41 eV for Zn₂SnO₄ and O–Hf nearest across (its joined cell's furthest atom, of Zn, moved 0.60 Å; less sure, for a field in a slab, charge in r²SCAN's own bands and states deep in a bare slab's gap)"], "bonding": "shortest distance across 1.92 Å (O–Hf, the film's atom first); contacts within 1.17 times their covalent radii and 0.7 Å of both atoms' shortest: O–Hf 3.6 per nm² at 1.92–1.94 Å, O–Sn 1.8 per nm² at 2.25 Å, Zn–Pd 1.8 per nm² at 2.53 Å, Sn–Pd 1.8 per nm² at 2.62 Å", "structure": {"cell_A": [[0.0, 6.301, 0.0], [-8.911, 0.0, 0.0], [0.0, 0.0, 60.48]], "symbols": "Hf Pd Sn Hf Pd Sn Hf Pd Sn Hf Pd Sn Hf Pd Sn Hf Pd Sn Hf Pd Sn Hf Pd Sn Hf Pd Sn Hf Pd Sn Hf Pd Sn Hf Pd Sn Hf Pd Sn Hf Pd Sn Hf Pd Sn Hf Pd Sn Hf Pd Sn Hf Pd Sn Hf Pd Sn Hf Pd Sn Zn Sn O O O O Zn Zn O O Zn Zn Sn Sn O O O O O O Zn Zn O O Zn Zn Sn Sn O O O O O O Zn Zn O O Zn Zn Sn Sn O O O O O O Zn Zn O O Zn Zn Sn Sn O O O O O O Zn Zn O O Zn Zn Sn Sn O O O O O O Zn Zn O O Zn Zn Sn Sn O O O O O O Zn Zn O O Zn Zn Sn Sn O O O O O O Zn Zn O O Zn Sn O O", "substrate_atoms": 60, "positions_from_the_learned_potential_A": [[-2.22, 3.12, 7.5], [-8.91, 1.55, 7.47], [-2.23, 6.2, 7.19], [-4.45, 0.0, 9.57], [-2.23, 4.73, 9.65], [-4.46, 3.16, 9.62], [-2.23, 3.15, 11.85], [-4.46, 1.58, 11.85], [-2.23, 0.0, 11.85], [-0.0, 0.0, 14.08], [-2.23, 4.73, 14.08], [-4.46, 3.15, 14.08], [-2.23, 3.15, 16.3], [-4.46, 1.58, 16.3], [-2.23, 0.0, 16.3], [-4.46, 0.0, 18.53], [-2.23, 4.73, 18.53], [-0.0, 3.15, 18.53], [-2.23, 3.15, 20.76], [-0.0, 1.58, 20.76], [-2.23, 0.0, 20.76], [-4.45, 0.0, 22.99], [-2.23, 4.73, 22.98], [-4.46, 3.16, 22.97], [-2.25, 3.15, 25.23], [-4.46, 1.6, 25.18], [-2.24, 0.02, 25.2], [-4.51, 6.27, 27.57], [-2.19, 4.77, 27.35], [-4.47, 3.14, 27.5], [-6.68, 3.12, 7.5], [-4.45, 1.55, 7.47], [-6.68, 6.2, 7.19], [-8.91, 0.0, 9.57], [-6.68, 4.73, 9.65], [-0.0, 3.16, 9.62], [-6.68, 3.15, 11.85], [0.0, 1.58, 11.85], [-6.68, 0.0, 11.85], [-4.46, 0.0, 14.08], [-6.68, 4.73, 14.08], [0.0, 3.15, 14.08], [-6.68, 3.15, 16.3], [0.0, 1.58, 16.3], [-6.68, 0.0, 16.3], [0.0, 0.0, 18.53], [-6.68, 4.73, 18.53], [-4.46, 3.15, 18.53], [-6.68, 3.15, 20.76], [-4.46, 1.58, 20.76], [-6.68, 0.0, 20.76], [-0.0, 0.0, 22.99], [-6.69, 4.73, 22.97], [-0.0, 3.16, 22.99], [-6.66, 3.14, 25.22], [-8.91, 1.6, 25.22], [-6.68, 0.01, 25.19], [-8.87, 0.1, 27.51], [-6.72, 4.77, 27.37], [-8.9, 3.24, 27.45], [-5.49, 2.07, 52.56], [-2.31, 2.68, 52.71], [-0.52, 2.15, 53.2], [-4.19, 3.05, 53.29], [-2.43, 1.15, 51.47], [-2.37, 4.31, 51.57], [-0.35, 1.16, 51.53], [-4.3, 4.42, 51.34], [-6.76, 1.3, 51.52], [-6.44, 4.35, 51.43], [-1.04, 4.4, 50.14], [-3.59, 1.23, 49.97], [-6.73, 5.96, 50.17], [-6.81, 2.86, 50.04], [-4.68, 5.9, 50.04], [-8.79, 6.06, 50.23], [-4.72, 2.86, 50.02], [-8.84, 2.72, 50.09], [-6.77, 4.44, 48.68], [-6.79, 1.22, 48.73], [-4.57, 4.4, 48.56], [-0.05, 1.24, 48.6], [-2.32, 4.41, 48.52], [-2.24, 1.25, 48.49], [-5.46, 1.26, 47.13], [-8.05, 4.39, 47.13], [-2.3, 2.83, 47.13], [-2.3, 5.98, 47.13], [-0.24, 2.73, 47.13], [-4.35, 2.92, 47.13], [-0.24, 6.07, 47.13], [-4.35, 5.88, 47.13], [-2.28, 1.25, 45.74], [-2.31, 4.4, 45.74], [-0.07, 1.25, 45.66], [-4.52, 4.4, 45.66], [-6.76, 1.25, 45.58], [-6.74, 4.4, 45.59], [-1.0, 4.41, 44.2], [-3.59, 1.24, 44.2], [-6.75, 5.98, 44.2], [-6.75, 2.83, 44.2], [-4.69, 5.88, 44.2], [-8.81, 6.07, 44.19], [-4.69, 2.92, 44.19], [-8.81, 2.73, 44.2], [-6.74, 4.4, 42.81], [-6.76, 1.25, 42.81], [-4.52, 4.4, 42.73], [-0.07, 1.25, 42.73], [-2.31, 4.4, 42.65], [-2.28, 1.25, 42.65], [-5.46, 1.26, 41.26], [-8.05, 4.39, 41.26], [-2.3, 2.83, 41.26], [-2.3, 5.98, 41.26], [-0.24, 2.73, 41.26], [-4.35, 2.92, 41.26], [-0.24, 6.07, 41.26], [-4.35, 5.88, 41.26], [-2.28, 1.25, 39.87], [-2.31, 4.4, 39.87], [-0.07, 1.25, 39.79], [-4.52, 4.4, 39.79], [-6.76, 1.25, 39.71], [-6.74, 4.4, 39.71], [-1.0, 4.41, 38.32], [-3.59, 1.24, 38.32], [-6.75, 5.98, 38.32], [-6.75, 2.83, 38.32], [-4.69, 5.88, 38.32], [-8.81, 6.07, 38.32], [-4.69, 2.92, 38.32], [-8.81, 2.73, 38.32], [-6.74, 4.4, 36.93], [-6.76, 1.25, 36.93], [-4.52, 4.4, 36.85], [-0.07, 1.25, 36.85], [-2.31, 4.4, 36.77], [-2.28, 1.25, 36.77], [-5.46, 1.26, 35.38], [-8.05, 4.39, 35.38], [-2.3, 2.83, 35.38], [-2.3, 5.98, 35.38], [-0.24, 2.73, 35.38], [-4.35, 2.92, 35.38], [-0.24, 6.07, 35.38], [-4.35, 5.88, 35.38], [-2.24, 1.26, 33.99], [-2.33, 4.39, 34.0], [-0.06, 1.27, 33.92], [-4.58, 4.39, 33.99], [-6.8, 1.31, 33.82], [-6.74, 4.34, 33.81], [-1.06, 4.44, 32.43], [-3.5, 1.22, 32.39], [-6.77, 5.98, 32.54], [-6.73, 2.81, 32.31], [-4.7, 5.94, 32.56], [-8.82, 6.06, 32.42], [-4.7, 2.82, 32.4], [-8.78, 2.82, 32.31], [-6.44, 4.51, 31.06], [-6.94, 1.12, 31.02], [-4.34, 4.41, 31.27], [-0.2, 1.38, 31.01], [-2.45, 4.48, 31.02], [-2.14, 1.15, 30.96], [-6.56, 5.99, 29.6], [-2.31, 5.94, 29.7], [-0.04, 1.53, 28.81], [-4.42, 6.3, 29.5]], "relaxed_positions_A": [[-2.22, 3.12, 7.5], [-8.91, 1.55, 7.47], [-2.23, 6.2, 7.19], [-4.45, 0.0, 9.57], [-2.23, 4.73, 9.65], [-4.46, 3.16, 9.62], [-2.23, 3.15, 11.85], [-4.46, 1.58, 11.85], [-2.23, 0.0, 11.85], [0.0, 0.0, 14.08], [-2.23, 4.73, 14.08], [-4.46, 3.15, 14.08], [-2.23, 3.15, 16.3], [-4.46, 1.58, 16.3], [-2.23, 0.0, 16.3], [-4.46, 0.0, 18.53], [-2.23, 4.73, 18.53], [0.0, 3.15, 18.53], [-2.23, 3.15, 20.76], [0.0, 1.58, 20.76], [-2.23, 0.0, 20.76], [-4.46, -0.0, 23.0], [-2.23, 4.72, 22.98], [-4.46, 3.15, 22.99], [-2.22, 3.12, 25.24], [-4.46, 1.58, 25.23], [-2.22, -0.0, 25.19], [-4.52, 6.27, 27.47], [-2.21, 4.76, 27.39], [-4.47, 3.29, 27.34], [-6.68, 3.12, 7.5], [-4.45, 1.55, 7.47], [-6.68, 6.2, 7.19], [-8.91, 0.0, 9.57], [-6.68, 4.73, 9.65], [0.0, 3.16, 9.62], [-6.68, 3.15, 11.85], [0.0, 1.58, 11.85], [-6.68, 0.0, 11.85], [-4.46, 0.0, 14.08], [-6.68, 4.73, 14.08], [0.0, 3.15, 14.08], [-6.68, 3.15, 16.3], [0.0, 1.58, 16.3], [-6.68, 0.0, 16.3], [0.0, 0.0, 18.53], [-6.68, 4.73, 18.53], [-4.46, 3.15, 18.53], [-6.68, 3.15, 20.76], [-4.46, 1.58, 20.76], [-6.68, 0.0, 20.76], [-0.0, -0.01, 22.99], [-6.69, 4.71, 22.98], [-0.0, 3.14, 22.99], [-6.71, 3.11, 25.24], [-8.91, 1.57, 25.24], [-6.7, -0.02, 25.18], [-8.86, 0.09, 27.53], [-6.7, 4.76, 27.4], [-8.91, 3.24, 27.43], [-5.47, 2.12, 52.51], [-2.29, 2.73, 52.67], [-0.5, 2.2, 53.15], [-4.17, 3.1, 53.24], [-2.41, 1.2, 51.42], [-2.36, 4.36, 51.52], [-0.34, 1.21, 51.48], [-4.28, 4.47, 51.29], [-6.74, 1.34, 51.47], [-6.43, 4.4, 51.39], [-1.03, 4.45, 50.1], [-3.57, 1.28, 49.92], [-6.72, 6.01, 50.13], [-6.79, 2.91, 49.99], [-4.67, 5.95, 49.99], [-8.77, 6.11, 50.18], [-4.7, 2.91, 49.98], [-8.82, 2.77, 50.04], [-6.76, 4.49, 48.63], [-6.78, 1.27, 48.68], [-4.56, 4.45, 48.51], [-0.03, 1.29, 48.56], [-2.3, 4.46, 48.47], [-2.23, 1.29, 48.44], [-5.44, 1.31, 47.09], [-8.03, 4.44, 47.09], [-2.28, 2.88, 47.09], [-2.28, 6.03, 47.09], [-0.22, 2.78, 47.09], [-4.34, 2.97, 47.09], [-0.22, 6.12, 47.09], [-4.34, 5.93, 47.09], [-2.27, 1.3, 45.7], [-2.29, 4.45, 45.7], [-0.05, 1.3, 45.62], [-4.51, 4.45, 45.62], [-6.75, 1.3, 45.54], [-6.72, 4.45, 45.54], [-0.98, 4.46, 44.15], [-3.58, 1.29, 44.15], [-6.74, 6.03, 44.15], [-6.74, 2.88, 44.15], [-4.68, 5.93, 44.15], [-8.79, 6.12, 44.15], [-4.68, 2.97, 44.15], [-8.79, 2.78, 44.15], [-6.72, 4.45, 42.76], [-6.75, 1.3, 42.76], [-4.51, 4.45, 42.68], [-0.05, 1.3, 42.68], [-2.29, 4.45, 42.6], [-2.27, 1.3, 42.6], [-5.44, 1.31, 41.21], [-8.03, 4.44, 41.21], [-2.28, 2.88, 41.21], [-2.28, 6.03, 41.21], [-0.22, 2.78, 41.21], [-4.34, 2.97, 41.21], [-0.22, 6.12, 41.21], [-4.34, 5.93, 41.21], [-2.27, 1.3, 39.82], [-2.29, 4.45, 39.82], [-0.05, 1.3, 39.74], [-4.51, 4.45, 39.74], [-6.75, 1.3, 39.66], [-6.72, 4.45, 39.66], [-0.98, 4.46, 38.27], [-3.58, 1.29, 38.27], [-6.74, 6.03, 38.27], [-6.74, 2.88, 38.27], [-4.68, 5.93, 38.27], [-8.79, 6.12, 38.27], [-4.68, 2.97, 38.27], [-8.79, 2.78, 38.27], [-6.72, 4.45, 36.88], [-6.75, 1.3, 36.88], [-4.51, 4.45, 36.8], [-0.05, 1.3, 36.8], [-2.29, 4.45, 36.72], [-2.27, 1.3, 36.73], [-5.44, 1.31, 35.33], [-8.03, 4.44, 35.34], [-2.28, 2.88, 35.33], [-2.28, 6.03, 35.33], [-0.22, 2.78, 35.34], [-4.34, 2.97, 35.33], [-0.22, 6.12, 35.33], [-4.34, 5.93, 35.33], [-2.23, 1.31, 33.96], [-2.31, 4.44, 33.96], [-0.05, 1.32, 33.85], [-4.57, 4.44, 33.95], [-6.79, 1.36, 33.78], [-6.73, 4.41, 33.78], [-1.07, 4.5, 32.35], [-3.49, 1.28, 32.36], [-6.75, 6.04, 32.49], [-6.72, 2.88, 32.28], [-4.68, 6.0, 32.53], [-8.8, 6.12, 32.36], [-4.68, 2.88, 32.41], [-8.77, 2.89, 32.27], [-6.39, 4.56, 31.02], [-6.9, 1.2, 31.0], [-4.33, 4.44, 31.25], [-0.18, 1.44, 30.94], [-2.47, 4.61, 30.97], [-2.13, 1.25, 30.95], [-6.53, 6.15, 29.52], [-2.36, 6.1, 29.63], [-0.02, 1.5, 28.86], [-4.4, 6.73, 29.33]], "largest_force_eV_per_A": 0.057}, "notes_on_the_results": {"warnings": ["Alone, the slab of HfPdSn has states deep in its gap, as a face that isn't fully reconstructed does. Its bare levels, the dipole and the work may therefore be far from a real surface's, and so may the line-up where the crystals hardly bond.", "Zn₂SnO₄'s bare levels, and so the dipole, are those of its partly filled plane, and may be far from a real surface's. So may the line-up, where the crystals hardly bond.", "The joined cell has rearranged, moving an atom of Zn in Zn₂SnO₄ by 2.3 Å, and another search could end elsewhere.", "The crystals have begun to react or mix, and the values include that. These atoms have lost at least half of their shortest bonds to their own crystal, and are bonded to the other: 1 O of Zn₂SnO₄ (from Sn to Hf)."]}, "run_times": ["structure search with the learned potential PET-MAD and D3 (172 atoms): 543 s on 16 vCPUs (AMD EPYC).", "r²SCAN+rVV10 potentials and edges of a bulk crystal in our DFT code, 2 runs (3 to 14 atoms): 10 to 12 s each on 16 vCPUs (AMD EPYC, Intel Xeon).", "HSE06 band edges of a bulk crystal in our DFT code, 2 runs (3 to 14 atoms): 8 to 15 s each on 16 vCPUs (AMD EPYC).", "r²SCAN+rVV10 relaxation of a slab in our DFT code, 5 runs (60 to 172 atoms): 91 to 1,769 s each on 16 vCPUs (AMD EPYC, Intel Xeon).", "r²SCAN+rVV10 single point of a slab in our DFT code, 2 runs (172 atoms): 195 to 213 s each on 60 vCPUs (AMD EPYC, Intel Xeon).", "r²SCAN+rVV10 single point of a slab in our DFT code, 3 runs (60 to 112 atoms): 56 to 131 s each on 16 vCPUs (AMD EPYC, Intel Xeon)."]}